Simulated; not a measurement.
{"series": "Reactions with HI in the gas: protolysis, by its H–I, at a precursor's CH3CH(CH3)O", "what_changes": "the precursor, which may be a fragment of one or the product of its earlier exchanges, and may never have been made", "about": "These values are gathered from the members' own records, and the series may have further members that aren't given here. A pair of members is compared in the methods that have both. The methods disagree on it if two put it in opposite orders, each by more than any stated margin, and it's otherwise too close to tell if one is within that margin. Signs are counted likewise. A percentage is null where the mean size is within the margin. Agreement between methods doesn't show that they're right.", "quantities": [{"quantity": "the reaction's enthalpy at 298 K, in kJ/mol", "methods_and_checks": ["Single points in def2-TZVPD in PySCF, on ωB97X-D3(BJ) structures (or in a few cases ωB97X-V's) that the learned potential OrbMol-v2 proposed, with harmonic thermal terms. Each is one reaction of free molecules in the gas, which was listed by rule, and the pair may react faster in another way. Against measurements on small molecules, ωB97M-V missed three of our five marks. Its reaction enthalpies are off by 7 kJ/mol on average (8%) in 27 cases with no transition metal, which passed, and by 20 (24%) in 14 with one, which missed. Its 16 rates of abstraction are off threefold on average, which passed. Its 12 other rates are off twentyfold, and their changes between like cases by 106%, which missed. The worst are its only two of transition metals: Ti(NMe2)4 with NH3 is ten million times too slow, for no known reason, and Fe(CO)4 with H2, which changes spin, 20,000 times too fast. Its 20 activation energies are off by 7 kJ/mol (42%), which missed. In that order CCSD(T), which lacks that Ti case, is off by 6%, 16%, elevenfold, eightfold and 21%. Four more cases have no calculated rate. Nearly all the rates are of silanes and germanes, and none is of Mo, W, Ru, Rh or Ir, nor of an exchange between centres, a silylation, an addition to an oxo or a transfer of O."], "members": [{"member": "Al(CH3CH(CH3)O)(CH3)2 + HI → Al(CH3)2I + CH3CH(CH3)OH", "ωB97M-V": -12.3, "PW6B95-D3(BJ)": -16.3, "PBE0-D3(BJ)": -23.1, "r²SCAN-D4": -13.5}, {"member": "Ti(CH3CH(CH3)O)4 + HI → Ti(CH3CH(CH3)O)3I + CH3CH(CH3)OH", "note": "Its own record has doubts.", "ωB97M-V": -19.4, "PW6B95-D3(BJ)": -22.4, "PBE0-D3(BJ)": -28.0, "r²SCAN-D4": -23.1}], "agreement": {"margin": 4.0, "all methods": {"on_each_member's_sign": {"agree": 2, "disagree": 0}, "on_each_pair's_order": {"agree": 1, "disagree": 0}}, "PW6B95-D3(BJ) against ωB97M-V": {"on_each_member's_sign": {"agree": 2, "disagree": 0}, "on_each_pair's_order": {"agree": 1, "disagree": 0}, "mean_difference": -3.5, "mean_absolute_difference_as_percent_of_the_mean_size": 22.1, "mean_absolute_difference_in_changes_between_members_as_percent_of_their_mean_size": 14.1}, "PBE0-D3(BJ) against ωB97M-V": {"on_each_member's_sign": {"agree": 2, "disagree": 0}, "on_each_pair's_order": {"agree": 1, "disagree": 0}, "mean_difference": -9.7, "mean_absolute_difference_as_percent_of_the_mean_size": 61.2, "mean_absolute_difference_in_changes_between_members_as_percent_of_their_mean_size": 31.0}, "r²SCAN-D4 against ωB97M-V": {"on_each_member's_sign": {"agree": 2, "disagree": 0}, "on_each_pair's_order": {"agree": 1, "disagree": 0}, "mean_difference": -2.45, "mean_absolute_difference_as_percent_of_the_mean_size": 15.5, "mean_absolute_difference_in_changes_between_members_as_percent_of_their_mean_size": 35.2}}}]}